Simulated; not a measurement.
{"material": "Pm-3m ScAl₃(111) on R-3 CaPdF₆(01-12)", "family": "metals on semiconductors and insulators", "design": {"substrate": "CaPdF6", "film": "ScAl3", "fit": 1}, "method": "One abrupt interface between two stoichiometric slabs in vacuum, at 0 K, with the film strained to the substrate. Indices are on the axes of each space group's standard setting. Each crystal was relaxed beforehand in r²SCAN+rVV10 in VASP. The learned potential PET-MAD ranked its faces and endings, and with D3 chose the arrangement, and but for magnetic metals and some other magnets set the film's thinning and inner displacements and each slab's far face, which DFT holds as they are. r²SCAN+rVV10 in our DFT code (PAW, 480 eV, dipole correction) relaxed up to 6 Å on each side of the interface, and the same atoms of each slab alone, for up to three pairs of endings. The values are those of the pair with the highest work of separation less the cost of its two cuts, which is the potential's less what the bare slabs gain in DFT. Band edges are those of the unstrained bulk crystals in HSE06, plus any spin–orbit shift from r²SCAN in VASP, lined up by the atoms' potentials in each slab's middle, and followed to the interface along any field there.", "check_against_measurements": {"summary": "The barriers were compared with published measurements on 249 pairs, whatever face was measured and with a pair's two barriers related by its measured gap, and were 0.45 eV off for electrons and 0.53 for holes (root mean square), with the largest misses on wide gaps. Their differences between two substrates under one metal beat predicting none, though for electrons only narrowly without the gaps of over 5 eV, but those between two metals on one substrate didn't: they were 0.44 eV off against 0.38, though 70% of those measured at 0.2 eV or more had the right sign. The works were compared with those of 62 pairs, mostly from liquid drops on ceramics or glass and then raised by 28% (the median by which the solid metals' calculated surface energies exceed their liquids' measured surface tensions), and were 0.76 J/m² too high on average, most of all on nitrides, SiC and diamond, and their differences were worse than predicting none (1.04 against 0.54 J/m²). The dipole is unchecked. Where two metals' barriers were calculated to differ by 0.65 eV or more, the measured difference was typically a third of that, so a ranking of metals is the calculation's, and may not hold in real contacts. The 25 electron barriers that were calculated at 0.6 eV or less, with 1.5 eV or more for holes, were 0.5 eV too low on average. About a fifth of the library was added after this comparison: most of its magnets, ordered alloys and semimetals, every crystal of over 24 atoms, and those with Pr, Nd or a noble gas. Eleven electron barriers with those metals, seven of them Cr's, were then 0.77 eV off, or 0.43 without Cr on BN, which was 2.2 eV too low. Three more were stopped unfinished.", "properties": {"electron barrier": {"bar": "missed, with an error in a change of substrate of 0.63 eV, against a bar of 0.40 and 1.31 for predicting no change", "least_change_taken_as_resolved": "0.65 eV"}, "hole barrier": {"bar": "missed, with an error in a change of substrate of 0.80 eV, against a bar of 0.40 and 1.71 for predicting no change", "least_change_taken_as_resolved": "0.8 eV"}}, "failed": {"a barrier's change between two metals on one substrate": "an error of 0.44 eV, against a bar of 0.40 and 0.38 for predicting no change", "work of separation": "an error in a change of 1.04 J/m², against a bar of 0.45 and 0.54 for predicting no change"}}, "known_limit": "Against measurements of liquid metals on crystals with a gap, this method's works of separation did worse than predicting no change. They are those of ideal, clean faces, and can be many times the measured ones, above all on diamond, SiC and nitrides. Our DFT code often warns that a k-mesh, which is shifted off Γ, lacks the crystal's symmetry. For 107 bulk crystals with that warning, the HSE06 gaps were within 0.1 eV of VASP's. Its effect on the slabs is untested.", "warnings": ["Nothing tests how far the two crystals would react in time, or whether this interface could be grown. Other faces, endings or oxygen contents can give very different values."], "caution": "Some of these results are doubtful; see the notes after them.", "substrate": {"formula": "CaPdF6", "space_group": "R-3", "lattice_lengths_A": [5.058, 5.058, 14.7], "face": "(01-12)", "cells_in_the_ending": 1, "outer_planes_before_relaxing": "F, F₂ at 1.0 Å, CaPd at 1.7 Å, F₂ at 2.3 Å", "on_the_relaxed_bare_face": "each element's outermost atom lies at a depth of 0.0 Å for F, 1.3 Å for Pd and 1.4 Å for Ca", "hse06_gap_eV": 4.43, "r2scan_rvv10_gap_without_spin_orbit_coupling_eV": 2.65, "spin_orbit_coupling_included": true, "bare_ionisation_energy_eV": 10.04, "bare_electron_affinity_eV": 5.6}, "film": {"formula": "ScAl3", "space_group": "Pm-3m", "lattice_lengths_A": [4.079, 4.079, 4.079], "face": "(111)", "cells_in_the_ending": 1, "outer_planes_before_relaxing": "ScAl₃, ScAl₃ at 2.4 Å", "on_the_relaxed_bare_face": "each element's outermost atom lies at a depth of 0.0 Å for Al and 0.2 Å for Sc", "note": "The lattice lengths are the unstrained crystal's, and the bare levels the strained film's.", "bare_work_function_eV": 4.39}, "fit": "2 cells of ScAl₃(111) on 2 of CaPdF₆(01-12), with [10-1] along [01-1-1], in 57.7 Å² and 120 atoms; the film is strained by +1.2% and −1.1% in the plane and +0.2% along its normal", "values": {"electron_barrier_eV": 1.41, "hole_barrier_eV": 3.02, "work_of_separation_J_per_m2": 5.89, "shortest_distance_across_A": 1.7, "interface_dipole_eV": -2.63}, "standard_errors": {}, "definitions": {"electron_barrier_eV": "The substrate's conduction edge less the Fermi level.", "hole_barrier_eV": "The Fermi level less the substrate's valence edge.", "work_of_separation_J_per_m2": "The energy to part the interface into two relaxed slabs, with the film still strained.", "shortest_distance_across_A": "The shortest distance between an atom of the substrate and one of the film.", "interface_dipole_eV": "How far joining raises the film's levels against the substrate's, from where a common vacuum level puts them."}, "search": ["the learned potential PET-MAD, with D3's dispersion, relaxed 32 placings, and has a work of separation of 5.83 J/m² for this one", "CaPdF₆ ends, before relaxing and in one cell of its face, in F, F₂ at 1.0 Å, CaPd at 1.7 Å, F₂ at 2.3 Å", "ScAl₃ ends, before relaxing and in one cell of its face, in ScAl₃, ScAl₃ at 2.4 Å"], "other_endings": [], "bonding": "shortest distance across 1.70 Å (Al–F, the film's atom first); contacts within 1.17 times their covalent radii and 0.7 Å of both atoms' shortest: Al–F 17.3 per nm² at 1.70–1.94 Å, Sc–F 10.4 per nm² at 2.05–2.22 Å, Al–Pd 3.5 per nm² at 2.27–2.38 Å", "structure": {"cell_A": [[0.0, 5.704, 0.0], [-10.116, 0.0, 0.0], [0.0, 0.0, 43.2]], "symbols": "F F F Ca Pd F F F F F F Ca Pd F F F F F F Ca Pd F F F F F F Ca Pd F F F F F F Ca Pd F F F F F F Ca Pd F F F F F F Ca Pd F F F F F F Ca Pd F F F F F F Ca Pd F F F F F F Ca Pd F F F Sc Al Al Al Sc Al Al Al Sc Al Al Al Sc Al Al Al Sc Al Al Al Sc Al Al Al Sc Al Al Al Sc Al Al Al Sc Al Al Al Sc Al Al Al", "substrate_atoms": 80, "positions_from_the_learned_potential_A": [[-1.62, 5.68, 6.8], [-4.02, 0.58, 7.82], [-3.2, 3.66, 7.79], [-4.96, 2.44, 8.56], [-2.48, 5.33, 8.43], [-1.78, 1.29, 9.07], [-0.94, 4.36, 9.04], [-3.33, 4.96, 10.15], [-4.17, 2.14, 10.59], [-1.53, 2.76, 11.58], [-0.69, 0.16, 11.63], [-2.53, 4.68, 12.26], [-5.06, 1.83, 12.26], [-4.37, 3.51, 12.87], [-3.51, 0.91, 12.92], [-0.86, 1.52, 13.94], [-1.67, 4.38, 14.33], [-4.07, 4.99, 15.36], [-3.22, 2.39, 15.41], [-5.06, 1.22, 16.02], [-2.53, 4.07, 16.02], [-1.84, 0.04, 16.63], [-0.99, 3.15, 16.68], [-3.38, 3.76, 17.7], [-4.2, 0.92, 18.1], [-1.54, 1.53, 19.12], [-0.69, 4.64, 19.17], [-2.5, 3.43, 19.59], [-5.06, 0.62, 19.8], [-4.4, 2.41, 20.5], [-3.6, 5.18, 20.53], [-0.96, 0.12, 21.69], [-1.72, 2.92, 21.75], [-3.94, 2.25, 23.3], [-3.28, 5.25, 23.27], [-4.93, 3.96, 22.31], [-2.48, 1.19, 22.52], [-0.7, 2.32, 25.92], [-0.75, 5.56, 25.4], [-3.01, 1.23, 25.86], [-6.68, 5.68, 6.8], [-9.08, 0.58, 7.82], [-8.26, 3.66, 7.79], [-10.02, 2.44, 8.56], [-7.54, 5.33, 8.43], [-6.84, 1.29, 9.07], [-6.0, 4.36, 9.04], [-8.38, 4.96, 10.15], [-9.23, 2.14, 10.59], [-6.59, 2.76, 11.58], [-5.75, 0.16, 11.63], [-7.59, 4.68, 12.26], [0.0, 1.83, 12.26], [-9.43, 3.51, 12.87], [-8.57, 0.91, 12.92], [-5.91, 1.52, 13.94], [-6.73, 4.38, 14.33], [-9.13, 4.99, 15.36], [-8.28, 2.39, 15.41], [0.0, 1.22, 16.02], [-7.59, 4.07, 16.02], [-6.9, 0.04, 16.63], [-6.04, 3.15, 16.68], [-8.44, 3.76, 17.7], [-9.26, 0.92, 18.1], [-6.6, 1.53, 19.12], [-5.75, 4.64, 19.17], [-7.54, 3.44, 19.6], [-0.02, 0.62, 19.81], [-9.36, 2.35, 20.52], [-8.64, 5.28, 20.54], [-5.88, 0.26, 21.54], [-7.19, 3.45, 21.96], [-9.96, 2.42, 23.67], [-9.16, 5.68, 23.6], [-9.66, 3.94, 22.11], [-7.4, 1.06, 25.13], [-5.11, 2.91, 25.43], [-5.19, 5.44, 25.4], [-8.57, 3.77, 25.59], [-1.56, 1.25, 36.32], [-4.07, 5.51, 36.4], [-1.59, 4.1, 36.39], [-4.07, 2.69, 36.4], [-4.94, 1.25, 33.94], [-2.42, 2.68, 34.0], [-4.93, 4.1, 34.0], [-2.42, 5.52, 34.0], [-3.26, 4.1, 31.62], [-0.73, 5.53, 31.62], [-3.26, 1.25, 31.62], [-0.73, 2.68, 31.62], [-1.59, 1.22, 29.32], [-4.14, 5.55, 29.24], [-1.52, 4.06, 29.32], [-4.12, 2.67, 29.2], [-5.09, 1.3, 26.86], [-2.43, 2.68, 26.97], [-4.97, 4.16, 26.71], [-2.58, 5.44, 27.02], [-6.61, 4.1, 36.32], [-9.13, 2.66, 36.4], [-6.65, 1.25, 36.39], [-9.13, 5.54, 36.4], [-10.0, 4.1, 33.94], [-7.47, 5.53, 34.0], [-9.98, 1.25, 34.0], [-7.48, 2.67, 34.0], [-8.32, 1.25, 31.62], [-5.79, 2.68, 31.62], [-8.32, 4.1, 31.62], [-5.79, 5.53, 31.62], [-6.63, 4.11, 29.19], [-9.15, 2.64, 29.21], [-6.58, 1.27, 29.34], [-9.22, 5.51, 29.33], [-0.02, 4.2, 26.96], [-7.73, 0.06, 27.22], [-9.82, 1.13, 24.76], [-7.62, 2.82, 26.85]], "relaxed_positions_A": [[-1.62, 5.68, 6.8], [-4.02, 0.58, 7.82], [-3.2, 3.66, 7.79], [-4.96, 2.44, 8.56], [-2.48, 5.33, 8.43], [-1.78, 1.29, 9.07], [-0.94, 4.36, 9.04], [-3.33, 4.96, 10.15], [-4.17, 2.14, 10.59], [-1.53, 2.76, 11.58], [-0.69, 0.16, 11.63], [-2.53, 4.68, 12.26], [-5.06, 1.83, 12.26], [-4.37, 3.51, 12.87], [-3.51, 0.91, 12.92], [-0.86, 1.52, 13.94], [-1.67, 4.38, 14.33], [-4.07, 4.99, 15.36], [-3.22, 2.39, 15.41], [-5.06, 1.22, 16.02], [-2.53, 4.07, 16.02], [-1.84, 0.04, 16.63], [-0.99, 3.15, 16.68], [-3.38, 3.76, 17.7], [-4.2, 0.92, 18.1], [-1.54, 1.53, 19.12], [-0.69, 4.64, 19.17], [-2.44, 3.44, 19.62], [-5.0, 0.67, 19.83], [-4.26, 2.51, 20.67], [-3.46, 5.25, 20.65], [-0.99, -0.75, 22.7], [-1.46, 2.77, 21.63], [-3.61, 2.69, 23.5], [-3.57, 5.59, 23.39], [-4.85, 4.09, 22.27], [-2.53, 1.3, 22.48], [-1.48, 2.91, 26.02], [-1.0, 5.75, 25.33], [-3.54, 1.3, 26.11], [-6.68, 5.68, 6.8], [-9.08, 0.58, 7.82], [-8.26, 3.66, 7.79], [-10.02, 2.44, 8.56], [-7.54, 5.33, 8.43], [-6.84, 1.29, 9.07], [-6.0, 4.36, 9.04], [-8.38, 4.96, 10.15], [-9.23, 2.14, 10.59], [-6.59, 2.76, 11.58], [-5.75, 0.16, 11.63], [-7.59, 4.68, 12.26], [0.0, 1.83, 12.26], [-9.43, 3.51, 12.87], [-8.57, 0.91, 12.92], [-5.91, 1.52, 13.94], [-6.73, 4.38, 14.33], [-9.13, 4.99, 15.36], [-8.28, 2.39, 15.41], [0.0, 1.22, 16.02], [-7.59, 4.07, 16.02], [-6.9, 0.04, 16.63], [-6.04, 3.15, 16.68], [-8.44, 3.76, 17.7], [-9.26, 0.92, 18.1], [-6.6, 1.53, 19.12], [-5.75, 4.64, 19.17], [-7.52, 3.44, 19.61], [-0.08, 0.57, 19.96], [-9.24, 2.21, 20.63], [-8.78, 5.14, 20.77], [-5.82, 0.36, 21.56], [-7.06, 3.44, 21.98], [-9.93, 2.07, 23.85], [-8.99, 5.49, 23.78], [-9.31, 3.61, 22.32], [-8.03, 1.03, 25.49], [-5.56, 2.93, 25.65], [-5.47, 5.36, 25.65], [-9.09, 3.68, 25.85], [-2.04, 1.25, 36.55], [-4.56, 5.51, 36.63], [-2.08, 4.1, 36.61], [-4.56, 2.69, 36.62], [-5.43, 1.25, 34.16], [-2.9, 2.68, 34.23], [-5.41, 4.1, 34.23], [-2.91, 5.52, 34.23], [-3.75, 4.1, 31.85], [-1.22, 5.53, 31.85], [-3.75, 1.25, 31.84], [-1.22, 2.68, 31.85], [-2.05, 1.24, 29.54], [-4.65, 5.58, 29.45], [-1.96, 4.08, 29.49], [-4.6, 2.67, 29.37], [-5.62, 1.3, 26.88], [-2.83, 2.73, 27.13], [-5.39, 4.14, 26.98], [-3.08, 5.57, 27.34], [-7.1, 4.1, 36.55], [-9.62, 2.66, 36.63], [-7.14, 1.25, 36.61], [-9.62, 5.54, 36.62], [-10.49, 4.1, 34.16], [-7.96, 5.53, 34.23], [-10.47, 1.25, 34.23], [-7.96, 2.67, 34.23], [-8.81, 1.25, 31.85], [-6.28, 2.68, 31.85], [-8.81, 4.1, 31.84], [-6.28, 5.53, 31.85], [-7.12, 4.07, 29.45], [-9.66, 2.66, 29.43], [-7.03, 1.26, 29.58], [-9.67, 5.53, 29.55], [-0.53, 4.54, 26.95], [-8.03, -0.05, 27.49], [-10.61, 0.51, 23.73], [-8.19, 2.76, 27.12]], "largest_force_eV_per_A": 0.044}, "notes_on_the_results": {"warnings": ["The slab of CaPdF₆ carries a field, by which its levels are put 0.13 eV higher at the interface than in its middle. The values are less sure for that.", "The joined cell has rearranged, moving an atom of F in CaPdF₆ by 4.7 Å and an atom of Al in ScAl₃ by 3.5 Å, and another search could end elsewhere.", "The crystals have begun to react or mix, and the values include that. These atoms have lost at least half of their shortest bonds to their own crystal, and are bonded to the other: 8 F of CaPdF₆ (from Pd to Al), 2 Pd of CaPdF₆ (from F to Al) and 1 Al of ScAl₃ (from Al to F).", "Alone, the slab of CaPdF₆ has rearranged, moving an atom of F by 1.4 Å. Its bare levels are that slab's, and the work is measured against it."]}, "run_times": ["structure search with the learned potential PET-MAD and D3 (120 atoms): 471 s on 16 vCPUs (AMD EPYC).", "r²SCAN+rVV10 potentials and edges of a bulk crystal in our DFT code (8 atoms): 11 s on 16 vCPUs (Intel Xeon).", "HSE06 band edges of a bulk crystal in our DFT code (8 atoms): 24 s on 16 vCPUs (AMD EPYC).", "r²SCAN+rVV10 relaxation of a slab in our DFT code, 4 runs (40 to 120 atoms): 52 to 1,894 s each on 16 vCPUs (AMD EPYC, Intel Xeon).", "r²SCAN+rVV10 single point of a slab in our DFT code, 3 runs (40 to 120 atoms): 44 to 489 s each on 16 vCPUs (AMD EPYC, Intel Xeon)."]}